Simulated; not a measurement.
{"material": "R-3m NaTmS₂(10-14) on P-3m1 BaMg₂Sb₂(0001)", "family": "junctions of semiconductors and insulators", "design": {"substrate": "BaMg2Sb2", "film": "NaTmS2", "fit": 1}, "method": "One abrupt interface between two stoichiometric slabs in vacuum, at 0 K, with the film strained to the substrate. Each crystal was relaxed beforehand in r²SCAN+rVV10 in VASP. The learned potential PET-MAD ranked its faces and endings, and with D3 chose the arrangement, and but for a ferromagnet set the film's thinning and inner displacements and each slab's far face, which DFT holds as they are. r²SCAN+rVV10 in our DFT code (PAW, 480 eV, dipole correction) relaxed up to 6 Å on each side of the interface, and the same atoms of each slab alone, for up to three pairs of endings. The values are those of the pair with the highest work of separation less what its two cuts cost in the potential. Band edges are those of the unstrained bulk crystals in HSE06, plus any spin–orbit shift from r²SCAN in VASP, lined up by the atoms' potentials in each slab's middle, and followed to the interface along any field there.", "check_against_measurements": {"summary": "The valence offsets were compared with published measurements on 103 pairs, whatever face was measured, and the conduction offsets on 40, many of them derived from measured gaps. They were 0.91 and 0.93 eV off (root mean square). Half of the valence offsets were within 0.38 eV, but 19 missed by over 1 eV, and the worst by 3.9 eV. Sorted afterwards, those with a face that is said to be made neutral by a partly filled plane, or with a warning of a field, did no better than predicting no change, and those with a gap of over 6 eV were about 1.2 eV off. The work and the dipole are unchecked. About a fifth of the library was added after this comparison: most of its magnets, ordered alloys and semimetals, every crystal of over 24 atoms, and those with Pr, Nd or a noble gas.", "properties": {"valence offset": {"bar": "missed, with a mean error in a change of 0.92 eV, against a bar of 0.35 and 1.76 for predicting no change", "least_change_taken_as_resolved": "0.95 eV"}, "conduction offset": {"bar": "missed, with a mean error in a change of 0.70 eV, against a bar of 0.35 and 1.42 for predicting no change", "least_change_taken_as_resolved": "0.95 eV"}}}, "known_limit": "Where our DFT code holds a lanthanide's 4f shell in the core, it uses pslibrary's PAW files with an added f projector. That projector was set by agreement with VASP, so a repeat in VASP isn't wholly independent.", "warnings": ["The 4f electrons of Tm are held in the core, as for a trivalent atom.", "Nothing tests whether the two crystals would react, or whether this interface could be grown. Other faces, endings or oxygen contents can give very different values."], "substrate": {"formula": "BaMg2Sb2", "space_group": "P-3m1", "lattice_lengths_A": [4.776, 4.776, 8.149], "face": "(0001)", "cells_in_the_ending": 1, "outer_planes_before_relaxing": "Mg, Sb at 0.9 Å", "hse06_gap_eV": 1.17, "spin_orbit_coupling_included": true, "bare_ionisation_energy_eV": 4.18, "bare_electron_affinity_eV": 3.01}, "film": {"formula": "NaTmS2", "space_group": "R-3m", "lattice_lengths_A": [3.896, 3.896, 19.649], "face": "(10-14)", "cells_in_the_ending": 1, "outer_planes_before_relaxing": "NaTmS₂, NaTmS₂ at 2.9 Å", "hse06_gap_eV": 3.17, "spin_orbit_coupling_included": true, "bare_ionisation_energy_eV": 5.76, "bare_electron_affinity_eV": 2.6}, "fit": "5 cells of NaTmS₂(10-14) on 8 of BaMg₂Sb₂(0001), with [20-2-1] along [1-100], in 158.0 Å² and 260 atoms; the film is strained by +4.1% and −1.9% in the plane and −0.5% along its normal", "values": {"valence_offset_eV": -2.2, "conduction_offset_eV": -0.2, "work_of_separation_J_per_m2": 0.79, "shortest_distance_across_A": 2.54, "interface_dipole_eV": -0.62, "alignment": "staggered (type II), with the lower conduction edge in NaTmS₂ and the higher valence edge in BaMg₂Sb₂"}, "standard_errors": {}, "definitions": {"valence_offset_eV": "The film's valence edge less the substrate's.", "conduction_offset_eV": "The film's conduction edge less the substrate's.", "work_of_separation_J_per_m2": "The energy to part the interface into two relaxed slabs, with the film still strained.", "shortest_distance_across_A": "The shortest distance between an atom of the substrate and one of the film.", "interface_dipole_eV": "How far joining raises the film's levels against the substrate's, from where a common vacuum level puts them."}, "search": ["the learned potential PET-MAD, with D3's dispersion, relaxed 32 placings, and has a work of separation of 0.88 J/m² for this one", "BaMg₂Sb₂ ends, before relaxing and in one cell of its face, in Mg, Sb at 0.9 Å", "NaTmS₂ ends, before relaxing and in one cell of its face, in NaTmS₂, NaTmS₂ at 2.9 Å", "the potential has no spin, and was given Y in place of Tm"], "other_endings": [], "bonding": "shortest distance across 2.54 Å (S–Mg, the film's atom first); contacts within 1.17 times their covalent radii and 0.7 Å of both atoms' shortest: S–Mg 5.1 per nm² at 2.54–2.80 Å, Na–Mg 1.9 per nm² at 3.15–3.39 Å, Tm–Sb 3.2 per nm² at 3.23–3.78 Å, Tm–Mg 1.3 per nm² at 3.36–3.41 Å, Na–Sb 1.9 per nm² at 3.40–3.49 Å", "structure": {"cell_A": [[0.0, 8.272, 0.0], [-19.104, 0.0, 0.0], [0.0, 0.0, 56.0]], "symbols": "Mg Sb Ba Sb Mg Mg Sb Ba Sb Mg Mg Sb Ba Sb Mg Mg Sb Ba Sb Mg Mg Sb Ba Sb Mg Mg Sb Ba Sb Mg Mg Sb Ba Sb Mg Mg Sb Ba Sb Mg Mg Sb Ba Sb Mg Mg Sb Ba Sb Mg Mg Sb Ba Sb Mg Mg Sb Ba Sb Mg Mg Sb Ba Sb Mg Mg Sb Ba Sb Mg Mg Sb Ba Sb Mg Mg Sb Ba Sb Mg Mg Sb Ba Sb Mg Mg Sb Ba Sb Mg Mg Sb Ba Sb Mg Mg Sb Ba Sb Mg Mg Sb Ba Sb Mg Mg Sb Ba Sb Mg Mg Sb Ba Sb Mg Mg Sb Ba Sb Mg S Na Tm S S Na Tm S S Na Tm S S Na Tm S S Na Tm S S Na Tm S S Na Tm S S Na Tm S S Na Tm S S Na Tm S S Na Tm S S Na Tm S S Na Tm S S Na Tm S S Na Tm S S Na Tm S S Na Tm S S Na Tm S S Na Tm S S Na Tm S S Na Tm S S Na Tm S S Na Tm S S Na Tm S S Na Tm S S Na Tm S S Na Tm S S Na Tm S S Na Tm S S Na Tm S S Na Tm S S Na Tm S S Na Tm S S Na Tm S S Na Tm S", "substrate_atoms": 120, "positions_from_the_learned_potential_A": [[-11.94, 1.38, 7.26], [-14.33, 2.76, 7.79], [-14.33, 0.0, 10.1], [-11.94, 1.38, 12.28], [-14.33, 2.76, 13.16], [-11.94, 1.38, 15.17], [-14.33, 2.76, 16.05], [-14.33, 0.0, 18.24], [-11.94, 1.38, 20.43], [-14.33, 2.76, 21.3], [-11.94, 1.38, 23.32], [-14.33, 2.76, 24.2], [-14.36, 0.02, 26.41], [-11.88, 1.37, 28.48], [-14.17, 2.76, 29.36], [-14.33, 5.52, 7.26], [-16.72, 6.89, 7.79], [-16.71, 4.14, 10.1], [-14.33, 5.51, 12.28], [-16.72, 6.89, 13.16], [-14.33, 5.51, 15.17], [-16.72, 6.89, 16.05], [-16.72, 4.14, 18.24], [-14.33, 5.51, 20.43], [-16.72, 6.89, 21.3], [-14.33, 5.51, 23.32], [-16.72, 6.89, 24.2], [-16.73, 4.11, 26.4], [-14.43, 5.5, 28.61], [-16.78, 7.02, 29.34], [-7.17, 1.38, 7.26], [-9.55, 2.76, 7.79], [-9.55, 0.0, 10.1], [-7.16, 1.38, 12.28], [-9.55, 2.76, 13.16], [-7.16, 1.38, 15.17], [-9.55, 2.76, 16.05], [-9.55, 0.0, 18.24], [-7.16, 1.38, 20.43], [-9.55, 2.76, 21.3], [-7.16, 1.38, 23.32], [-9.55, 2.76, 24.2], [-9.55, 8.22, 26.42], [-7.2, 1.36, 28.5], [-9.52, 2.7, 29.4], [-9.56, 5.52, 7.26], [-11.94, 6.89, 7.79], [-11.94, 4.14, 10.1], [-9.55, 5.51, 12.28], [-11.94, 6.89, 13.16], [-9.55, 5.51, 15.17], [-11.94, 6.89, 16.05], [-11.94, 4.14, 18.24], [-9.55, 5.51, 20.43], [-11.94, 6.89, 21.3], [-9.55, 5.51, 23.32], [-11.94, 6.89, 24.2], [-11.92, 4.16, 26.44], [-9.54, 5.5, 28.84], [-12.18, 7.03, 29.39], [-2.39, 1.38, 7.26], [-4.78, 2.76, 7.79], [-4.77, 0.0, 10.1], [-2.39, 1.38, 12.28], [-4.78, 2.76, 13.16], [-2.39, 1.38, 15.17], [-4.78, 2.76, 16.05], [-4.78, 0.0, 18.24], [-2.39, 1.38, 20.43], [-4.78, 2.76, 21.3], [-2.39, 1.38, 23.32], [-4.78, 2.76, 24.2], [-4.78, 8.26, 26.37], [-2.48, 1.39, 28.48], [-4.91, 2.73, 29.35], [-4.78, 5.52, 7.26], [-7.17, 6.89, 7.79], [-7.16, 4.14, 10.1], [-4.78, 5.51, 12.28], [-7.16, 6.89, 13.16], [-4.78, 5.51, 15.17], [-7.16, 6.89, 16.05], [-7.16, 4.14, 18.24], [-4.78, 5.51, 20.43], [-7.16, 6.89, 21.3], [-4.78, 5.51, 23.32], [-7.16, 6.89, 24.2], [-7.17, 4.16, 26.45], [-4.62, 5.49, 28.63], [-6.88, 7.03, 29.42], [-16.72, 1.38, 7.26], [-0.0, 2.76, 7.79], [-19.1, 0.0, 10.1], [-16.72, 1.38, 12.28], [0.0, 2.76, 13.16], [-16.72, 1.38, 15.17], [0.0, 2.76, 16.05], [0.0, 0.0, 18.24], [-16.72, 1.38, 20.43], [0.0, 2.76, 21.3], [-16.72, 1.38, 23.32], [0.0, 2.76, 24.2], [-19.09, 0.04, 26.41], [-16.72, 1.42, 28.6], [-0.18, 2.8, 29.39], [-0.0, 5.52, 7.26], [-2.39, 6.89, 7.79], [-2.39, 4.14, 10.1], [-19.1, 5.51, 12.28], [-2.39, 6.89, 13.16], [-19.1, 5.51, 15.17], [-2.39, 6.89, 16.05], [-2.39, 4.14, 18.24], [-19.1, 5.51, 20.43], [-2.39, 6.89, 21.3], [-19.1, 5.51, 23.32], [-2.39, 6.89, 24.2], [-2.37, 4.13, 26.37], [-19.07, 5.52, 28.59], [-2.22, 7.03, 29.33], [-17.01, 2.53, 48.74], [-15.1, 4.7, 48.63], [-15.1, 0.71, 48.46], [-17.01, 7.01, 48.57], [-15.1, 0.53, 45.82], [-17.01, 2.74, 45.84], [-17.01, 6.83, 45.84], [-18.92, 4.91, 45.76], [-17.01, 6.75, 43.07], [-15.1, 0.7, 43.01], [-15.1, 4.84, 43.01], [-17.01, 2.93, 42.94], [-15.1, 4.76, 40.3], [-17.01, 6.98, 40.24], [-17.01, 2.85, 40.24], [-18.92, 0.94, 40.17], [-17.01, 2.77, 37.54], [-15.1, 5.0, 37.47], [-15.1, 0.86, 37.47], [-17.01, 7.22, 37.4], [-15.09, 0.79, 34.7], [-17.02, 3.03, 34.64], [-17.0, 7.13, 34.69], [-18.93, 5.23, 34.58], [-16.96, 7.1, 31.89], [-15.23, 1.05, 31.91], [-15.07, 5.09, 31.82], [-17.04, 3.31, 31.81], [-1.73, 2.53, 48.74], [-18.92, 4.7, 48.63], [-18.92, 0.71, 48.46], [-1.73, 7.01, 48.57], [-18.92, 0.53, 45.82], [-1.73, 2.74, 45.84], [-1.73, 6.83, 45.84], [-3.64, 4.91, 45.76], [-1.73, 6.75, 43.07], [-18.92, 0.7, 43.01], [-18.92, 4.84, 43.01], [-1.73, 2.93, 42.94], [-18.92, 4.76, 40.3], [-1.73, 6.98, 40.24], [-1.73, 2.85, 40.24], [-3.64, 0.94, 40.17], [-1.73, 2.77, 37.54], [-18.92, 5.0, 37.47], [-18.92, 0.86, 37.47], [-1.73, 7.22, 37.4], [-18.93, 0.79, 34.7], [-1.7, 3.0, 34.61], [-1.75, 7.13, 34.67], [-3.65, 5.18, 34.53], [-1.82, 7.08, 31.86], [-18.84, 1.0, 31.95], [-18.91, 5.16, 31.82], [-1.63, 3.24, 31.68], [-5.55, 2.53, 48.74], [-3.64, 4.7, 48.63], [-3.64, 0.71, 48.46], [-5.55, 7.01, 48.57], [-3.64, 0.53, 45.82], [-5.55, 2.74, 45.84], [-5.55, 6.83, 45.84], [-7.46, 4.91, 45.76], [-5.55, 6.75, 43.07], [-3.64, 0.7, 43.01], [-3.64, 4.84, 43.01], [-5.55, 2.93, 42.94], [-3.64, 4.76, 40.3], [-5.55, 6.98, 40.24], [-5.55, 2.85, 40.24], [-7.46, 0.94, 40.17], [-5.55, 2.77, 37.54], [-3.64, 5.0, 37.47], [-3.64, 0.86, 37.47], [-5.55, 7.22, 37.4], [-3.65, 0.78, 34.69], [-5.53, 2.95, 34.68], [-5.57, 7.12, 34.66], [-7.45, 5.11, 34.63], [-5.72, 6.98, 31.87], [-3.52, 1.04, 31.86], [-3.7, 5.05, 31.79], [-5.51, 3.08, 31.8], [-9.37, 2.53, 48.74], [-7.46, 4.7, 48.63], [-7.46, 0.71, 48.46], [-9.37, 7.01, 48.57], [-7.46, 0.53, 45.82], [-9.37, 2.74, 45.84], [-9.37, 6.83, 45.84], [-11.28, 4.91, 45.76], [-9.37, 6.75, 43.07], [-7.46, 0.7, 43.01], [-7.46, 4.84, 43.01], [-9.37, 2.93, 42.94], [-7.46, 4.76, 40.3], [-9.37, 6.98, 40.24], [-9.37, 2.85, 40.24], [-11.28, 0.94, 40.17], [-9.37, 2.77, 37.54], [-7.46, 5.0, 37.47], [-7.46, 0.86, 37.47], [-9.37, 7.22, 37.4], [-7.46, 0.78, 34.73], [-9.39, 2.93, 34.74], [-9.37, 7.1, 34.7], [-11.29, 5.13, 34.6], [-9.34, 6.99, 32.05], [-7.45, 0.98, 31.91], [-7.55, 4.95, 31.96], [-9.4, 2.99, 31.91], [-13.19, 2.53, 48.74], [-11.28, 4.7, 48.63], [-11.28, 0.71, 48.46], [-13.19, 7.01, 48.57], [-11.28, 0.53, 45.82], [-13.19, 2.74, 45.84], [-13.19, 6.83, 45.84], [-15.1, 4.91, 45.76], [-13.19, 6.75, 43.07], [-11.28, 0.7, 43.01], [-11.28, 4.84, 43.01], [-13.19, 2.93, 42.94], [-11.28, 4.76, 40.3], [-13.19, 6.98, 40.24], [-13.19, 2.85, 40.24], [-15.1, 0.94, 40.17], [-13.19, 2.77, 37.54], [-11.28, 5.0, 37.47], [-11.28, 0.86, 37.47], [-13.19, 7.22, 37.4], [-11.28, 0.78, 34.72], [-13.22, 2.97, 34.66], [-13.17, 7.13, 34.66], [-15.08, 5.21, 34.57], [-13.04, 7.02, 31.87], [-11.33, 0.98, 31.9], [-11.2, 4.99, 31.9], [-13.25, 3.13, 31.76]], "relaxed_positions_A": [[-11.94, 1.38, 7.26], [-14.33, 2.76, 7.79], [-14.33, 0.0, 10.1], [-11.94, 1.38, 12.28], [-14.33, 2.76, 13.16], [-11.94, 1.38, 15.17], [-14.33, 2.76, 16.05], [-14.33, 0.0, 18.24], [-11.94, 1.38, 20.43], [-14.33, 2.76, 21.3], [-11.94, 1.38, 23.32], [-14.33, 2.76, 24.2], [-14.36, 0.02, 26.4], [-11.88, 1.37, 28.52], [-14.17, 2.78, 29.37], [-14.33, 5.52, 7.26], [-16.72, 6.89, 7.79], [-16.71, 4.14, 10.1], [-14.33, 5.51, 12.28], [-16.72, 6.89, 13.16], [-14.33, 5.51, 15.17], [-16.72, 6.89, 16.05], [-16.72, 4.14, 18.24], [-14.33, 5.51, 20.43], [-16.72, 6.89, 21.3], [-14.33, 5.51, 23.32], [-16.72, 6.89, 24.2], [-16.72, 4.12, 26.38], [-14.45, 5.52, 28.64], [-16.78, 7.04, 29.36], [-7.17, 1.38, 7.26], [-9.55, 2.76, 7.79], [-9.55, 0.0, 10.1], [-7.16, 1.38, 12.28], [-9.55, 2.76, 13.16], [-7.16, 1.38, 15.17], [-9.55, 2.76, 16.05], [-9.55, 0.0, 18.24], [-7.16, 1.38, 20.43], [-9.55, 2.76, 21.3], [-7.16, 1.38, 23.32], [-9.55, 2.76, 24.2], [-9.55, 8.24, 26.38], [-7.2, 1.36, 28.52], [-9.52, 2.73, 29.42], [-9.56, 5.52, 7.26], [-11.94, 6.89, 7.79], [-11.94, 4.14, 10.1], [-9.55, 5.51, 12.28], [-11.94, 6.89, 13.16], [-9.55, 5.51, 15.17], [-11.94, 6.89, 16.05], [-11.94, 4.14, 18.24], [-9.55, 5.51, 20.43], [-11.94, 6.89, 21.3], [-9.55, 5.51, 23.32], [-11.94, 6.89, 24.2], [-11.92, 4.15, 26.42], [-9.55, 5.52, 28.85], [-12.16, 7.02, 29.4], [-2.39, 1.38, 7.26], [-4.78, 2.76, 7.79], [-4.77, 0.0, 10.1], [-2.39, 1.38, 12.28], [-4.78, 2.76, 13.16], [-2.39, 1.38, 15.17], [-4.78, 2.76, 16.05], [-4.78, 0.0, 18.24], [-2.39, 1.38, 20.43], [-4.78, 2.76, 21.3], [-2.39, 1.38, 23.32], [-4.78, 2.76, 24.2], [-4.77, 8.27, 26.36], [-2.48, 1.4, 28.52], [-4.91, 2.76, 29.36], [-4.78, 5.52, 7.26], [-7.17, 6.89, 7.79], [-7.16, 4.14, 10.1], [-4.78, 5.51, 12.28], [-7.16, 6.89, 13.16], [-4.78, 5.51, 15.17], [-7.16, 6.89, 16.05], [-7.16, 4.14, 18.24], [-4.78, 5.51, 20.43], [-7.16, 6.89, 21.3], [-4.78, 5.51, 23.32], [-7.16, 6.89, 24.2], [-7.17, 4.15, 26.43], [-4.59, 5.51, 28.66], [-6.91, 7.01, 29.42], [-16.72, 1.38, 7.26], [-0.0, 2.76, 7.79], [-19.1, 0.0, 10.1], [-16.72, 1.38, 12.28], [0.0, 2.76, 13.16], [-16.72, 1.38, 15.17], [0.0, 2.76, 16.05], [0.0, 0.0, 18.24], [-16.72, 1.38, 20.43], [0.0, 2.76, 21.3], [-16.72, 1.38, 23.32], [0.0, 2.76, 24.2], [-19.09, 0.04, 26.41], [-16.72, 1.45, 28.63], [-0.16, 2.82, 29.39], [-0.0, 5.52, 7.26], [-2.39, 6.89, 7.79], [-2.39, 4.14, 10.1], [-19.1, 5.51, 12.28], [-2.39, 6.89, 13.16], [-19.1, 5.51, 15.17], [-2.39, 6.89, 16.05], [-2.39, 4.14, 18.24], [-19.1, 5.51, 20.43], [-2.39, 6.89, 21.3], [-19.1, 5.51, 23.32], [-2.39, 6.89, 24.2], [-2.37, 4.13, 26.35], [-19.06, 5.53, 28.63], [-2.22, 7.03, 29.35], [-17.02, 2.47, 48.68], [-15.11, 4.64, 48.57], [-15.11, 0.65, 48.4], [-17.02, 6.95, 48.51], [-15.11, 0.47, 45.75], [-17.02, 2.68, 45.78], [-17.02, 6.77, 45.78], [-18.93, 4.85, 45.7], [-17.02, 6.69, 43.01], [-15.11, 0.64, 42.94], [-15.11, 4.78, 42.94], [-17.02, 2.87, 42.87], [-15.11, 4.7, 40.24], [-17.02, 6.92, 40.17], [-17.02, 2.79, 40.17], [-18.93, 0.88, 40.1], [-17.02, 2.71, 37.47], [-15.11, 4.94, 37.4], [-15.11, 0.8, 37.4], [-17.02, 7.16, 37.34], [-15.1, 0.73, 34.7], [-17.03, 3.02, 34.61], [-17.01, 7.1, 34.65], [-18.94, 5.26, 34.55], [-16.96, 7.07, 31.91], [-15.25, 1.06, 31.89], [-15.07, 5.1, 31.83], [-17.04, 3.36, 31.84], [-1.73, 2.47, 48.68], [-18.93, 4.64, 48.57], [-18.93, 0.65, 48.4], [-1.74, 6.95, 48.51], [-18.93, 0.47, 45.75], [-1.74, 2.68, 45.78], [-1.74, 6.77, 45.78], [-3.65, 4.85, 45.7], [-1.74, 6.69, 43.01], [-18.93, 0.64, 42.94], [-18.93, 4.78, 42.94], [-1.74, 2.87, 42.87], [-18.93, 4.7, 40.24], [-1.74, 6.92, 40.17], [-1.74, 2.79, 40.17], [-3.65, 0.88, 40.1], [-1.74, 2.71, 37.47], [-18.93, 4.94, 37.4], [-18.93, 0.8, 37.4], [-1.74, 7.16, 37.34], [-18.93, 0.73, 34.7], [-1.7, 2.99, 34.57], [-1.75, 7.1, 34.63], [-3.66, 5.2, 34.51], [-1.83, 7.05, 31.89], [-18.84, 1.0, 31.93], [-18.92, 5.17, 31.83], [-1.65, 3.3, 31.72], [-5.55, 2.47, 48.68], [-3.64, 4.64, 48.57], [-3.65, 0.65, 48.4], [-5.56, 6.95, 48.51], [-3.65, 0.47, 45.75], [-5.56, 2.68, 45.78], [-5.56, 6.77, 45.78], [-7.47, 4.85, 45.7], [-5.56, 6.69, 43.01], [-3.65, 0.64, 42.94], [-3.65, 4.78, 42.94], [-5.56, 2.87, 42.87], [-3.65, 4.7, 40.24], [-5.56, 6.92, 40.17], [-5.56, 2.79, 40.17], [-7.47, 0.88, 40.1], [-5.56, 2.71, 37.47], [-3.65, 4.94, 37.4], [-3.65, 0.8, 37.4], [-5.56, 7.16, 37.34], [-3.66, 0.72, 34.69], [-5.53, 2.93, 34.65], [-5.57, 7.09, 34.63], [-7.46, 5.13, 34.61], [-5.73, 6.95, 31.91], [-3.51, 1.05, 31.84], [-3.71, 5.06, 31.81], [-5.52, 3.14, 31.82], [-9.38, 2.47, 48.68], [-7.46, 4.64, 48.57], [-7.47, 0.65, 48.4], [-9.38, 6.95, 48.51], [-7.47, 0.47, 45.75], [-9.38, 2.68, 45.78], [-9.38, 6.77, 45.78], [-11.29, 4.85, 45.7], [-9.38, 6.69, 43.01], [-7.47, 0.64, 42.94], [-7.47, 4.78, 42.94], [-9.38, 2.87, 42.87], [-7.47, 4.7, 40.24], [-9.38, 6.92, 40.17], [-9.38, 2.79, 40.17], [-11.29, 0.88, 40.1], [-9.38, 2.71, 37.47], [-7.47, 4.94, 37.4], [-7.47, 0.8, 37.4], [-9.38, 7.16, 37.34], [-7.47, 0.71, 34.73], [-9.39, 2.9, 34.71], [-9.38, 7.07, 34.67], [-11.29, 5.15, 34.59], [-9.35, 6.96, 32.08], [-7.46, 0.99, 31.89], [-7.55, 4.96, 32.0], [-9.4, 3.04, 31.93], [-13.2, 2.47, 48.68], [-11.28, 4.64, 48.57], [-11.29, 0.65, 48.4], [-13.2, 6.95, 48.51], [-11.29, 0.47, 45.75], [-13.2, 2.68, 45.78], [-13.2, 6.77, 45.78], [-15.11, 4.85, 45.7], [-13.2, 6.69, 43.01], [-11.29, 0.64, 42.94], [-11.29, 4.78, 42.94], [-13.2, 2.87, 42.87], [-11.29, 4.7, 40.24], [-13.2, 6.92, 40.17], [-13.2, 2.79, 40.17], [-15.11, 0.88, 40.1], [-13.2, 2.71, 37.47], [-11.29, 4.94, 37.4], [-11.29, 0.8, 37.4], [-13.2, 7.16, 37.34], [-11.29, 0.72, 34.72], [-13.23, 2.95, 34.62], [-13.18, 7.1, 34.63], [-15.09, 5.23, 34.54], [-13.04, 6.99, 31.9], [-11.34, 0.99, 31.88], [-11.21, 5.0, 31.94], [-13.25, 3.19, 31.78]], "largest_force_eV_per_A": 0.033}, "run_times": ["structure search with the learned potential PET-MAD and D3 (260 atoms): 667 s on 16 vCPUs (AMD EPYC).", "r²SCAN+rVV10 potentials and edges of a bulk crystal in our DFT code, 2 runs (4 to 5 atoms): 6 to 8 s each on 16 vCPUs (AMD EPYC, Intel Xeon).", "HSE06 band edges of a bulk crystal in our DFT code (5 atoms): 8 s on 16 vCPUs (AMD EPYC).", "HSE06 band edges of a bulk crystal in our DFT code (4 atoms): 19 s on 16 vCPUs (AMD EPYC).", "r²SCAN+rVV10 relaxation of a slab in our DFT code, 3 runs (120 to 260 atoms): 87 to 1,326 s each on 16 vCPUs (AMD EPYC).", "r²SCAN+rVV10 single point of a slab in our DFT code (260 atoms): 382 s on 60 vCPUs (AMD EPYC).", "r²SCAN+rVV10 single point of a slab in our DFT code, 2 runs (120 to 140 atoms): 137 to 182 s each on 16 vCPUs (AMD EPYC)."]}